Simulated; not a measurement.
{"material": "P2₁/m ZrTe₃(001) on F-43m CdTe(110)", "family": "metals on semiconductors and insulators", "design": {"substrate": "CdTe", "film": "ZrTe3", "fit": 1}, "method": "One abrupt interface between two stoichiometric slabs in vacuum, at 0 K, with the film strained to the substrate. Indices are on the axes of each space group's standard setting. Each crystal was relaxed beforehand in r²SCAN+rVV10 in VASP. The learned potential PET-MAD ranked its faces and endings, and with D3 chose the arrangement, and but for magnetic metals and some other magnets set the film's thinning and inner displacements and each slab's far face, which DFT holds as they are. r²SCAN+rVV10 in our DFT code (PAW, 480 eV, dipole correction) relaxed up to 6 Å on each side of the interface, and the same atoms of each slab alone, for up to three pairs of endings. The values are those of the pair with the highest work of separation less the cost of its two cuts, which is the potential's less what the bare slabs gain in DFT. Band edges are those of the unstrained bulk crystals in HSE06, plus any spin–orbit shift from r²SCAN in VASP, lined up by the atoms' potentials in each slab's middle, and followed to the interface along any field there.", "check_against_measurements": {"summary": "The barriers were compared with published measurements on 249 pairs, whatever face was measured and with a pair's two barriers related by its measured gap, and were 0.45 eV off for electrons and 0.53 for holes (root mean square), with the largest misses on wide gaps. Their differences between two substrates under one metal beat predicting none, though for electrons only narrowly without the gaps of over 5 eV, but those between two metals on one substrate didn't: they were 0.44 eV off against 0.38, though 70% of those measured at 0.2 eV or more had the right sign. The works were compared with those of 62 pairs, mostly from liquid drops on ceramics or glass and then raised by 28% (the median by which the solid metals' calculated surface energies exceed their liquids' measured surface tensions), and were 0.76 J/m² too high on average, most of all on nitrides, SiC and diamond, and their differences were worse than predicting none (1.04 against 0.54 J/m²). The dipole is unchecked. Where two metals' barriers were calculated to differ by 0.65 eV or more, the measured difference was typically a third of that, so a ranking of metals is the calculation's, and may not hold in real contacts. The 25 electron barriers that were calculated at 0.6 eV or less, with 1.5 eV or more for holes, were 0.5 eV too low on average. About a fifth of the library was added after this comparison: most of its magnets, ordered alloys and semimetals, every crystal of over 24 atoms, and those with Pr, Nd or a noble gas. Eleven electron barriers with those metals, seven of them Cr's, were then 0.77 eV off, or 0.43 without Cr on BN, which was 2.2 eV too low. Three more were stopped unfinished.", "properties": {"electron barrier": {"bar": "missed, with an error in a change of substrate of 0.63 eV, against a bar of 0.40 and 1.31 for predicting no change", "least_change_taken_as_resolved": "0.65 eV"}, "hole barrier": {"bar": "missed, with an error in a change of substrate of 0.80 eV, against a bar of 0.40 and 1.71 for predicting no change", "least_change_taken_as_resolved": "0.8 eV"}}, "failed": {"a barrier's change between two metals on one substrate": "an error of 0.44 eV, against a bar of 0.40 and 0.38 for predicting no change", "work of separation": "an error in a change of 1.04 J/m², against a bar of 0.45 and 0.54 for predicting no change"}}, "known_limit": "Against measurements of liquid metals on crystals with a gap, this method's works of separation did worse than predicting no change. They are those of ideal, clean faces, and can be many times the measured ones, above all on diamond, SiC and nitrides. Our DFT code often warns that a k-mesh, which is shifted off Γ, lacks the crystal's symmetry. For 107 bulk crystals with that warning, the HSE06 gaps were within 0.1 eV of VASP's. Its effect on the slabs is untested.", "warnings": ["Nothing tests how far the two crystals would react in time, or whether this interface could be grown. Other faces, endings or oxygen contents can give very different values."], "substrate": {"formula": "CdTe", "space_group": "F-43m", "lattice_lengths_A": [6.527, 6.527, 6.527], "face": "(110)", "cells_in_the_ending": 1, "outer_planes_before_relaxing": "CdTe, CdTe at 2.3 Å", "on_the_relaxed_bare_face": "each element's outermost atom lies at a depth of 0.0 Å for Te and 0.8 Å for Cd", "hse06_gap_eV": 1.29, "r2scan_rvv10_gap_without_spin_orbit_coupling_eV": 1.17, "spin_orbit_coupling_included": true, "bare_ionisation_energy_eV": 5.45, "bare_electron_affinity_eV": 4.16}, "film": {"formula": "ZrTe3", "space_group": "P2_1/m", "lattice_lengths_A": [5.916, 3.972, 10.22], "face": "(001)", "cells_in_the_ending": 1, "outer_planes_before_relaxing": "Te₂, Zr at 1.7 Å, Te at 2.9 Å", "on_the_relaxed_bare_face": "each element's outermost atom lies at a depth of 0.0 Å for Te and 1.8 Å for Zr", "note": "The lattice lengths are the unstrained crystal's, and the bare levels the strained film's.", "bare_work_function_eV": 4.94}, "fit": "4 cells of ZrTe₃(001) on 3 of CdTe(110), with [010] along [1-1-2], in 90.4 Å² and 124 atoms; the film is strained by +0.6% and −4.5% in the plane and +1.0% along its normal", "values": {"electron_barrier_eV": 0.78, "hole_barrier_eV": 0.51, "work_of_separation_J_per_m2": 0.24, "shortest_distance_across_A": 3.68, "interface_dipole_eV": 0.01}, "standard_errors": {}, "definitions": {"electron_barrier_eV": "The substrate's conduction edge less the Fermi level.", "hole_barrier_eV": "The Fermi level less the substrate's valence edge.", "work_of_separation_J_per_m2": "The energy to part the interface into two relaxed slabs, with the film still strained.", "shortest_distance_across_A": "The shortest distance between an atom of the substrate and one of the film.", "interface_dipole_eV": "How far joining raises the film's levels against the substrate's, from where a common vacuum level puts them."}, "search": ["the learned potential PET-MAD, with D3's dispersion, relaxed 32 placings, and has a work of separation of 0.21 J/m² for this one", "CdTe ends, before relaxing and in one cell of its face, in CdTe, CdTe at 2.3 Å", "ZrTe₃ ends, before relaxing and in one cell of its face, in Te₂, Zr at 1.7 Å, Te at 2.9 Å"], "other_endings": [], "bonding": "shortest distance across 3.68 Å (Te–Te, the film's atom first); contacts within 1.17 times their covalent radii and 0.7 Å of both atoms' shortest: none", "structure": {"cell_A": [[4.615, 6.527, 0.0], [-9.23, 6.527, 0.0], [0.0, 0.0, 56.0]], "symbols": "Cd Te Cd Te Cd Te Cd Te Cd Te Cd Te Cd Te Cd Te Cd Te Cd Te Cd Te Cd Te Cd Te Cd Te Cd Te Cd Te Cd Te Cd Te Cd Te Cd Te Cd Te Cd Te Cd Te Cd Te Cd Te Cd Te Cd Te Cd Te Cd Te Cd Te Te Te Zr Te Te Zr Te Te Te Te Zr Te Te Zr Te Te Te Te Zr Te Te Zr Te Te Te Te Zr Te Te Zr Te Te Te Te Zr Te Te Zr Te Te Te Te Zr Te Te Zr Te Te Te Te Zr Te Te Zr Te Te Te Te Zr Te Te Zr Te Te", "substrate_atoms": 60, "positions_from_the_learned_potential_A": [[-2.31, 10.26, 8.07], [-4.62, 11.57, 7.26], [-4.62, 6.46, 9.68], [-2.31, 8.11, 9.81], [-2.31, 9.79, 12.07], [-4.62, 11.42, 12.07], [-4.62, 13.05, 14.38], [-2.31, 8.16, 14.38], [-2.31, 9.79, 16.68], [-4.62, 11.42, 16.68], [-4.62, 6.53, 18.99], [-2.31, 8.16, 18.99], [-2.31, 9.79, 21.3], [-4.62, 11.42, 21.3], [-4.62, 6.53, 23.61], [-2.31, 8.16, 23.61], [-2.31, 9.74, 25.96], [-4.62, 11.39, 25.88], [-4.63, 6.9, 27.8], [-2.31, 8.3, 28.34], [2.3, 3.73, 8.07], [-0.0, 5.04, 7.26], [-4.62, 12.99, 9.68], [-6.93, 8.11, 9.81], [2.31, 3.26, 12.07], [0.0, 4.9, 12.07], [0.0, 6.53, 14.38], [-6.92, 8.16, 14.38], [2.31, 3.26, 16.68], [0.0, 4.9, 16.68], [0.0, 0.0, 18.99], [-6.92, 8.16, 18.99], [-6.92, 9.79, 21.3], [0.0, 4.9, 21.3], [0.0, 0.0, 23.61], [-6.92, 8.16, 23.61], [-6.91, 9.72, 25.99], [-0.0, 4.83, 25.87], [0.01, 0.46, 27.67], [-6.92, 8.33, 28.42], [-2.31, 3.73, 8.07], [-4.62, 5.04, 7.26], [-0.0, 6.46, 9.68], [2.3, 8.11, 9.81], [-2.31, 3.26, 12.07], [-4.62, 4.9, 12.07], [-4.62, 6.53, 14.38], [2.31, 8.16, 14.38], [-2.31, 3.26, 16.68], [-4.62, 4.9, 16.68], [0.0, 6.53, 18.99], [2.31, 8.16, 18.99], [-2.31, 3.26, 21.3], [-4.62, 4.9, 21.3], [0.0, 6.53, 23.61], [2.31, 8.16, 23.61], [-2.33, 3.22, 25.96], [-4.63, 4.88, 25.9], [-0.02, 6.89, 27.73], [-2.33, 1.76, 28.34], [-2.22, 10.67, 48.74], [0.05, 9.05, 48.68], [-4.57, 4.98, 47.04], [-2.26, 3.34, 45.82], [-1.11, 9.87, 44.82], [1.2, 8.24, 43.61], [-3.42, 4.15, 41.97], [-5.77, 5.84, 41.86], [-1.15, 9.9, 38.56], [1.11, 8.3, 38.48], [-3.5, 4.22, 36.82], [-5.8, 5.84, 35.61], [-0.03, 9.11, 34.61], [-2.34, 10.75, 33.41], [-2.42, 3.47, 31.92], [-4.81, 5.17, 31.41], [2.39, 7.41, 48.74], [-4.57, 12.31, 48.68], [0.05, 1.72, 47.04], [-6.87, 6.6, 45.82], [3.51, 6.61, 44.82], [-3.42, 11.5, 43.61], [-8.03, 7.42, 41.97], [-1.16, 2.58, 41.86], [3.47, 6.63, 38.56], [-3.5, 11.56, 38.48], [-8.11, 7.48, 36.82], [-1.18, 2.58, 35.6], [-4.66, 12.37, 34.61], [2.27, 7.48, 33.38], [-7.05, 6.7, 31.9], [-0.19, 1.9, 31.55], [-4.53, 7.41, 48.74], [-2.26, 5.79, 48.68], [-2.26, 8.24, 47.04], [0.05, 6.6, 45.82], [-3.42, 6.61, 44.82], [-1.11, 4.97, 43.61], [-1.11, 7.42, 41.97], [-3.46, 9.11, 41.86], [-3.45, 6.63, 38.56], [-1.19, 5.03, 38.48], [-1.19, 7.48, 36.82], [-3.5, 9.11, 35.61], [-2.35, 5.85, 34.61], [-4.67, 7.48, 33.4], [0.11, 6.55, 31.46], [-2.26, 8.24, 31.98], [0.09, 4.14, 48.74], [-6.88, 9.05, 48.68], [2.36, 4.98, 47.04], [-4.57, 9.86, 45.82], [1.2, 3.35, 44.82], [-5.72, 8.24, 43.61], [-5.73, 10.68, 41.97], [1.15, 5.84, 41.86], [1.16, 3.37, 38.56], [-5.81, 8.3, 38.48], [-5.8, 10.74, 36.82], [1.12, 5.85, 35.6], [-6.96, 9.11, 34.61], [-0.02, 4.23, 33.4], [-4.48, 9.81, 31.52], [2.36, 4.98, 31.84]], "relaxed_positions_A": [[-2.31, 10.26, 8.07], [-4.62, 11.57, 7.26], [-4.62, 6.46, 9.68], [-2.31, 8.11, 9.81], [-2.31, 9.79, 12.07], [-4.62, 11.42, 12.07], [-4.62, 13.05, 14.38], [-2.31, 8.16, 14.38], [-2.31, 9.79, 16.68], [-4.62, 11.42, 16.68], [-4.62, 6.53, 18.99], [-2.31, 8.16, 18.99], [-2.31, 9.79, 21.3], [-4.62, 11.42, 21.3], [-4.62, 6.53, 23.61], [-2.31, 8.16, 23.61], [-2.31, 9.75, 25.94], [-4.62, 11.39, 25.88], [-4.64, 6.94, 27.75], [-2.3, 8.31, 28.33], [2.3, 3.73, 8.07], [-0.0, 5.04, 7.26], [-4.62, 12.99, 9.68], [-6.93, 8.11, 9.81], [2.31, 3.26, 12.07], [0.0, 4.9, 12.07], [0.0, 6.53, 14.38], [-6.92, 8.16, 14.38], [2.31, 3.26, 16.68], [0.0, 4.9, 16.68], [0.0, 0.0, 18.99], [-6.92, 8.16, 18.99], [-6.92, 9.79, 21.3], [0.0, 4.9, 21.3], [0.0, 0.0, 23.61], [-6.92, 8.16, 23.61], [-6.91, 9.72, 25.98], [-0.01, 4.82, 25.86], [0.01, 0.46, 27.65], [-6.93, 8.34, 28.42], [-2.31, 3.73, 8.07], [-4.62, 5.04, 7.26], [-0.0, 6.46, 9.68], [2.3, 8.11, 9.81], [-2.31, 3.26, 12.07], [-4.62, 4.9, 12.07], [-4.62, 6.53, 14.38], [2.31, 8.16, 14.38], [-2.31, 3.26, 16.68], [-4.62, 4.9, 16.68], [0.0, 6.53, 18.99], [2.31, 8.16, 18.99], [-2.31, 3.26, 21.3], [-4.62, 4.9, 21.3], [0.0, 6.53, 23.61], [2.31, 8.16, 23.61], [-2.33, 3.2, 25.97], [-4.62, 4.87, 25.9], [-0.02, 6.9, 27.69], [-2.34, 1.75, 28.34], [-2.22, 10.68, 48.8], [0.05, 9.06, 48.74], [-4.57, 4.99, 47.1], [-2.26, 3.35, 45.88], [-1.11, 9.88, 44.88], [1.2, 8.25, 43.68], [-3.42, 4.17, 42.03], [-5.77, 5.85, 41.92], [-1.14, 9.91, 38.62], [1.12, 8.31, 38.54], [-3.49, 4.23, 36.88], [-5.79, 5.85, 35.69], [-0.03, 9.13, 34.69], [-2.34, 10.75, 33.5], [-2.38, 3.46, 31.92], [-4.75, 5.14, 31.5], [2.39, 7.42, 48.8], [-4.57, 12.32, 48.74], [0.05, 1.73, 47.1], [-6.87, 6.61, 45.88], [3.51, 6.62, 44.88], [-3.42, 11.51, 43.68], [-8.03, 7.43, 42.03], [-1.16, 2.59, 41.92], [3.47, 6.64, 38.62], [-3.5, 11.57, 38.54], [-8.11, 7.49, 36.88], [-1.18, 2.59, 35.68], [-4.66, 12.38, 34.69], [2.27, 7.5, 33.48], [-7.01, 6.69, 31.94], [-0.13, 1.86, 31.63], [-4.53, 7.42, 48.8], [-2.26, 5.8, 48.74], [-2.26, 8.25, 47.1], [0.05, 6.61, 45.88], [-3.42, 6.62, 44.88], [-1.11, 4.99, 43.68], [-1.11, 7.43, 42.03], [-3.46, 9.12, 41.92], [-3.45, 6.64, 38.62], [-1.19, 5.04, 38.54], [-1.19, 7.49, 36.88], [-3.51, 9.13, 35.69], [-2.35, 5.86, 34.69], [-4.65, 7.49, 33.5], [0.06, 6.6, 31.56], [-2.29, 8.27, 32.01], [0.09, 4.15, 48.8], [-6.87, 9.06, 48.74], [2.36, 4.99, 47.1], [-4.56, 9.88, 45.88], [1.2, 3.36, 44.88], [-5.72, 8.25, 43.68], [-5.72, 10.69, 42.03], [1.15, 5.85, 41.92], [1.16, 3.38, 38.62], [-5.81, 8.31, 38.54], [-5.8, 10.75, 36.88], [1.12, 5.87, 35.67], [-6.96, 9.13, 34.68], [-0.03, 4.23, 33.48], [-4.53, 9.85, 31.57], [2.33, 5.02, 31.86]], "largest_force_eV_per_A": 0.024}, "run_times": ["structure search with the learned potential PET-MAD and D3 (124 atoms): 139 s on 16 vCPUs (Intel Xeon).", "r²SCAN+rVV10 potentials and edges of a bulk crystal in our DFT code (2 atoms): 4 s on 16 vCPUs (AMD EPYC).", "HSE06 band edges of a bulk crystal in our DFT code (2 atoms): 9 s on 16 vCPUs (AMD EPYC).", "r²SCAN+rVV10 relaxation of a slab in our DFT code, 3 runs (60 to 124 atoms): 34 to 699 s each on 16 vCPUs (AMD EPYC, Intel Xeon).", "r²SCAN+rVV10 single point of a slab in our DFT code, 3 runs (60 to 124 atoms): 102 to 1,207 s each on 16 vCPUs (AMD EPYC, Intel Xeon)."]}